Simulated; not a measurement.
{"film": "amorphous Ga–Zn oxide (Ga:Zn = 1:2)", "defect": "an oxygen vacancy", "series": "Oxygen vacancies in amorphous Ga–Zn oxide (Ga:Zn = 1:2), from site to site", "method": "Plane-wave PAW DFT in our DFT code, at the one k-point (¼, ¼, ¼) and at the film's own fixed lattice. r²SCAN found the structures, with the middle of a smooth cutoff at 330 eV in the searches and then at 540 eV. HSE06, DD-PBE0 and HISS are single points at those structures, at 510 eV. DD-PBE0 has 1/ε∞ = 0.302 of exact exchange, by the film's calculated ε∞, and HISS is a double range-separated hybrid. An even number of electrons was relaxed without spin, and then tested for a lower magnetic state in r²SCAN, but in the hybrids only at saddles with a narrow gap. \"HSE06, relaxed\" is no single point, but has each structure converged again in HSE06. At each charge DFT relaxed starting structures about the site, and for a full shell that stayed there a learned potential proposed more. The lowest form at the site was taken, which needn't be the lowest in the cell. Where hops were searched, it then settled, step by step, into any lower minimum that it reaches with its electrons kept, either over less than 0.2 eV or, if that minimum is no hop away, by a way no higher than its lowest hop. Values are for the settled form unless they say otherwise. A vacancy lies at that O site of the perfect film which is left over when all O are matched to those by the least movement, so it can move while trapped electrons stay on some of the same metals. An ionised one often settles at another site, and its main level then includes that move. Annealing, which wasn't done, would let an ionised one find lower sites and the glass close up further about it, and so raise its levels. A hop moves an O or H by over 1.5 Å to another site, or changes what an H is bonded to. It keeps any trapped electrons at every minimum and saddle on its way, and in r²SCAN has a barrier back of at least 0.15 eV. Its barrier is r²SCAN's highest saddle over the start, with no zero-point energy or correction for images. Where it has several, those within 0.1 eV of that one were tested too, and some lower ones, as where its prefactor is large. Its rate adds the waiting time over any of them that lengthens the wait by a quarter or more in some method. An untested one may still be the slowest. A rate is along that one way, and counts no time in any minimum but the start. A hop's end may fall further. A single hop may be undone, so these aren't the activation energies of diffusion. Climbing-image nudged elastic bands (NEBs) ran towards the likeliest neighbouring minima. A saddle was sought at each hump, and any that converged was relaxed down both sides, until saddles, or NEBs with no hump, joined the two ends, or a few rounds had run. The lowest hops found are given, with each sort of end in turn. Rates are from harmonic transition-state theory with quantum modes and no thermal expansion, times Skodje and Truhlar's tunnelling factor for a parabolic barrier. A prefactor is one saddle's rate divided by exp(−barrier/kT), so it includes the zero-point energy, which the barrier leaves out. Every method's rate has r²SCAN's prefactor, in which any other mode within 15 cm⁻¹ of zero counts as 15. The modes are the whole cell's, at the lower cutoff. Structures and charges are r²SCAN's. In, Ga and Zn count as bonded to O within 2.65, 2.35 and 2.5 Å, and to H within 2.45, 2.2 and 2.25. A bond to O is broken or made if it passes that by 0.15 Å on both sides. Coordinates are in Å from the O, the vacant site, the H or the middle of two H.", "film's_making": "The film is modelled by 7 cubic, periodic and stoichiometric cells of 156 atoms, with no surface and no hydrogen of their own. A learned potential cooled each from a melt, at 30 K/ps from 1,900 to 700 K, at no pressure. Most compositions were cooled more slowly, but those like this one then tend to crystallise. 1 more of this film's cells was dropped for beginning to crystallise. r²SCAN relaxed the cells to zero pressure, though a cube keeps a shear stress of about 1 GPa, and aged them: it put a vacancy (neutral, and +2) or a proton at each O, or a hydride beside each metal atom, relaxed, undid that and relaxed again, and kept any form that was over 0.04 eV lower with no O–O or metal–metal bond. A wider search can still find lower ones. A sputtered or ALD film isn't made so, and its structure may differ.", "known_errors": "At 34 sites r²SCAN's search was repeated with twice the effort and another seed. Of their 50 lowest barriers, 37 stayed within 0.05 eV. The rest moved by a median of 24%, and three several-fold, mostly as the defect began in another form. At the full cutoff and with opposite finite differences, 12 hops' r²SCAN prefactors moved by 0.08 of a decade (root mean square; 20%), but the harmonic approximation itself wasn't tested. Converged again in cells eight times as large, in r²SCAN at the lower cutoff, 61 barriers moved by 0.10 eV (root mean square; 12% of their mean), and most where the defect rearranges the film widely. Nine more had saddles whose filled level lay over r²SCAN's conduction edge or within 0.3 eV of it, and at least four of those ionised. Even with their electrons kept at the defect, the nine fell by 25% on average (17% in HSE06 at those structures), and two by over 75%. At the same structures, 31 r²SCAN barriers differed in VASP by 0.05 eV (root mean square; 6%). Against the RPA at the same structures, 36 barriers of defects with H were on average 12% lower in r²SCAN, and 7 to 8% in HSE06 and DD-PBE0, while HISS's scattered by 12%. For 24 of bare vacancies, the root mean square difference was 5% in HSE06 and DD-PBE0, 10% in r²SCAN and 14% in HISS. ", "lab_check": "We found no measured barrier or rate that is known to be this defect's, so these values are unchecked. Models of films' anneals and transistors' drift that were built on like calculations have missed their tests against measurements.", "cell": {"atoms": "Ga24 Zn48 O84", "side_Å": 12.62, "film's_density_g/cm³": 5.14}, "site": "cell 7, site 107 (GaZn3), an O that was chosen at random, apart from its cell's others, but its defect then led to a lower form of the cell, in which it needn't be a typical one", "charges": [{"charge": "+2", "start": {"vacant_O_site_in_the_perfect_film,_which_isn't_the_chosen_one": {"its_metals_(and_how_many_O_each_has)": "Ga at 1.80 Å (4 O), Zn at 1.96 Å (4 O), Zn at 2.06 Å (4 O)", "Bader_charge_e": -1.3, "electron's_potential_energy_over_the_mean_at_O_eV": 0.59}}, "search": "20 relaxations at neighbouring places, 89 NEBs and 96 saddles", "hops": [{"hop": "the vacancy moves", "saddles_on_the_way": 4, "at_the_highest": "a rearrangement on the way", "film's_change": {"furthest_move": "O by 2.92 Å", "move_over_0.5_Å": "12 O, 10 Zn and 3 Ga", "bonds_broken": "3 Ga–O and 11 Zn–O", "bonds_made": "4 Ga–O and 8 Zn–O"}, "saddle": {"its_unstable_mode_moves_most": "Ga", "moving_O's_metals": "Ga at 1.93 Å (4 O), Ga at 1.97 Å (4 O), Zn at 2.11 Å (4 O)", "atoms_within_3.5_Å_of_the_moving_O_xyz": "O 0.00 0.00 0.00; Ga -1.05 1.60 -0.16; Ga 1.83 0.51 0.54; Zn 0.06 -1.69 -1.26; Ga -1.20 -1.66 1.39; O 2.20 -0.96 1.56; O -1.76 1.74 1.50; O -0.49 -2.90 0.29; O -2.02 1.62 -1.72; O -0.81 -0.98 -2.85; O 1.89 2.13 1.56; O -0.11 3.20 -0.54; O -0.56 -1.37 3.01; O 3.13 1.00 -0.65", "imaginary_wavenumber_cm⁻¹": 79}, "end": {"metals_about_the_emptied_site": "GaZn2"}, "end_over_the_start_eV": {"r²SCAN": -0.27, "HSE06": -0.32, "DD-PBE0": -0.37, "HISS": -0.49, "HSE06, relaxed": -0.32}, "barrier_eV": {"r²SCAN": 1.13, "HSE06": 1.23, "DD-PBE0": 1.29, "HISS": 1.38, "HSE06, relaxed": 1.23}, "barrier's_range_across_methods": {"eV": 0.26, "percent_of_their_mean": 21}, "zero-point_change_eV": -0.02, "rates": {"100 °C": {"prefactor_THz": 3.3, "log10_of_the_rate_per_second": {"r²SCAN": -2.7, "HSE06": -4.1, "DD-PBE0": -4.9, "HISS": -6.2, "HSE06, relaxed": -4.1}, "range_in_decades": 3.5}, "250 °C": {"prefactor_THz": 3.0, "log10_of_the_rate_per_second": {"r²SCAN": 1.6, "HSE06": 0.6, "DD-PBE0": 0.0, "HISS": -0.9, "HSE06, relaxed": 0.6}, "range_in_decades": 2.5}, "400 °C": {"prefactor_THz": 2.9, "log10_of_the_rate_per_second": {"r²SCAN": 4.0, "HSE06": 3.3, "DD-PBE0": 2.8, "HISS": 2.1, "HSE06, relaxed": 3.3}, "range_in_decades": 1.9}}}, {"hop": "the vacancy moves", "saddles_on_the_way": 4, "film's_change": {"furthest_move": "Ga by 2.29 Å", "move_over_0.5_Å": "2 Ga, 5 O and 3 Zn", "bonds_broken": "3 Ga–O and 4 Zn–O", "bonds_made": "4 Ga–O and 3 Zn–O"}, "saddle": {"its_unstable_mode_moves_most": "Ga", "moving_O's_metals": "Ga at 1.74 Å (3 O), Zn at 1.96 Å (4 O)", "atoms_within_3.5_Å_of_the_moving_O_xyz": "O 0.00 0.00 0.00; Ga -0.91 0.68 1.32; Zn 0.61 1.32 -1.32; Ga 1.01 -2.35 0.85; O 1.78 0.06 -2.44; O -0.15 1.38 2.77; Zn 0.98 -1.95 -2.22; O 0.46 -3.01 -0.69; O 2.62 -1.38 1.08; O -0.56 -1.14 -2.92; O 0.86 3.17 -0.46; O -2.57 0.60 2.19", "imaginary_wavenumber_cm⁻¹": 93}, "end": {"metals_about_the_emptied_site": "Ga2Zn"}, "end_over_the_start_eV": {"r²SCAN": 0.84, "HSE06": 0.89, "DD-PBE0": 0.91, "HISS": 0.98, "HSE06, relaxed": 0.88}, "barrier_eV": {"r²SCAN": 1.44, "HSE06": 1.5, "DD-PBE0": 1.55, "HISS": 1.64, "HSE06, relaxed": 1.5}, "barrier's_range_across_methods": {"eV": 0.2, "percent_of_their_mean": 13}, "zero-point_change_eV": 0.0, "rates": {"100 °C": {"prefactor_THz": 1.5, "log10_of_the_rate_per_second": {"r²SCAN": -7.2, "HSE06": -8.1, "DD-PBE0": -8.8, "HISS": -9.9, "HSE06, relaxed": -8.1}, "range_in_decades": 2.7}, "250 °C": {"prefactor_THz": 1.6, "log10_of_the_rate_per_second": {"r²SCAN": -1.6, "HSE06": -2.3, "DD-PBE0": -2.7, "HISS": -3.6, "HSE06, relaxed": -2.3}, "range_in_decades": 1.9}, "400 °C": {"prefactor_THz": 1.6, "log10_of_the_rate_per_second": {"r²SCAN": 1.5, "HSE06": 1.0, "DD-PBE0": 0.6, "HISS": 0.0, "HSE06, relaxed": 1.0}, "range_in_decades": 1.5}}}, {"hop": "the vacancy moves", "saddles_on_the_way": 6, "at_the_highest": "a rearrangement on the way", "film's_change": {"furthest_move": "O by 2.67 Å", "move_over_0.5_Å": "6 O, 3 Ga and 7 Zn", "bonds_broken": "3 Ga–O and 13 Zn–O", "bonds_made": "4 Ga–O and 8 Zn–O"}, "saddle": {"its_unstable_mode_moves_most": "O", "moving_O's_metals": "Zn at 1.85 Å (3 O), Zn at 1.96 Å (4 O), Zn at 1.98 Å (4 O)", "atoms_within_3.5_Å_of_the_moving_O_xyz": "O 0.00 0.00 0.00; Zn 0.96 0.55 -1.48; Zn 0.42 -1.63 1.01; Zn -0.65 1.72 0.74; Ga -2.40 -0.22 -0.89; O -2.34 1.47 -0.23; Zn 2.08 0.63 1.86; O -0.92 -1.37 2.39; O -2.52 -1.87 -0.26; O 0.70 2.92 1.05; O 2.47 -1.28 1.61; O 0.98 2.42 -1.91; O 1.69 -0.50 -2.81; O 0.01 -3.35 0.35; O -1.58 1.61 2.63", "imaginary_wavenumber_cm⁻¹": 152}, "end": {"metals_about_the_emptied_site": "GaZn3"}, "end_over_the_start_eV": {"r²SCAN": 0.89, "HSE06": 0.87, "DD-PBE0": 0.94, "HISS": 1.05, "HSE06, relaxed": 0.86}, "barrier_eV": {"r²SCAN": 1.59, "HSE06": 1.63, "DD-PBE0": 1.74, "HISS": 1.88, "HSE06, relaxed": 1.63}, "barrier's_range_across_methods": {"eV": 0.29, "percent_of_their_mean": 17}, "zero-point_change_eV": -0.05, "other_saddles_that_slow_it": [{"over_r²SCAN's_highest_eV": {"r²SCAN": -0.2, "HSE06": -0.19, "DD-PBE0": -0.19, "HISS": -0.15}, "imaginary_wavenumber_cm⁻¹": 68, "zero-point_change_eV": -0.04, "prefactor_THz": {"100 °C": 63.0, "250 °C": 55.0, "400 °C": 52.0}}], "rates": {"100 °C": {"prefactor_THz": 230.0, "log10_of_the_rate_per_second": {"r²SCAN": -7.1, "HSE06": -7.6, "DD-PBE0": -9.1, "HISS": -11.1, "HSE06, relaxed": -7.6}, "range_in_decades": 4.0}, "250 °C": {"prefactor_THz": 200.0, "log10_of_the_rate_per_second": {"r²SCAN": -1.0, "HSE06": -1.4, "DD-PBE0": -2.4, "HISS": -3.9, "HSE06, relaxed": -1.4}, "range_in_decades": 2.9}, "400 °C": {"prefactor_THz": 190.0, "log10_of_the_rate_per_second": {"r²SCAN": 2.3, "HSE06": 2.0, "DD-PBE0": 1.2, "HISS": 0.1, "HSE06, relaxed": 2.0}, "range_in_decades": 2.3}}, "notes": ["Its rates count the other saddle given too, while the barrier and the prefactor beside them are those of r²SCAN's highest alone. A height over it is from single points at both saddles, as the search left them, with spin tested only at a narrow gap. Relaxed HSE06 takes HSE06's."]}]}, {"charge": "0", "start": {"vacant_O_site_in_the_perfect_film": {"its_metals_(and_how_many_O_each_has)": "Ga at 1.81 Å (4 O), Zn at 2.03 Å (4 O), Zn at 2.04 Å (4 O), Zn at 2.10 Å (4 O)", "Bader_charge_e": -1.33, "electron's_potential_energy_over_the_mean_at_O_eV": 0.41}, "trapped_electrons": {"of_the_highest_filled_level": "Zn with 2 O has 20% (and gains 0.58 e), Ga with 3 O has 18% (and gains 0.61 e)", "closest_of_those_metals": "Zn–Ga at 2.37 Å, against 3.24 in the perfect film"}}, "search": "11 relaxations at neighbouring places, 15 NEBs and 15 saddles", "ionising": "It can give electrons to the conduction band. In r²SCAN the lowest such way found has its top 1.16 eV over the start. That is only an upper bound, and has no rate, since the band lies well over its true edge at this k-point. That way is lower than any hop that was found at this charge, so in r²SCAN it would probably ionise first.", "hops": [{"hop": "the vacancy moves", "saddles_on_the_way": 3, "film's_change": {"furthest_move": "O by 2.82 Å", "move_over_0.5_Å": "4 O and 5 Zn", "bonds_broken": "7 Zn–O", "bonds_made": "1 Ga–O and 5 Zn–O"}, "saddle": {"its_unstable_mode_moves_most": "O", "moving_O's_metals": "Zn at 1.97 Å (4 O), Zn at 2.04 Å (4 O), Zn at 2.04 Å (4 O), Ga at 2.20 Å (4 O)", "atoms_within_3.5_Å_of_the_moving_O_xyz": "O 0.00 0.00 0.00; Zn 0.78 1.81 -0.05; Zn 1.13 -1.69 0.18; Zn -0.67 -0.33 -1.90; Ga -1.05 -0.62 1.83; O 0.29 -2.17 -1.66; Zn 2.01 0.16 2.12; O -0.97 2.76 0.04; O -2.67 -0.78 0.97; O 2.04 1.91 1.37; O 2.75 -1.20 1.05; Zn -2.57 1.83 -0.82; O -2.46 0.28 -2.17; O -1.16 0.93 2.97", "imaginary_wavenumber_cm⁻¹": 186}, "end": {"trapped_electrons": {"of_the_highest_filled_level": "Zn with 2 O has 18% (and gains 0.50 e), Zn with 3 O has 16% (and gains 0.41 e), Zn with 3 O has 12% (and gains 0.27 e)", "closest_of_those_metals": "Zn–Zn at 2.52 Å, against 2.77 in the perfect film"}, "metals_about_the_emptied_site": "Zn4"}, "end_over_the_start_eV": {"r²SCAN": -0.17, "HSE06": -0.17, "DD-PBE0": -0.19, "HISS": -0.24, "HSE06, relaxed": -0.17}, "barrier_eV": {"r²SCAN": 1.38, "HSE06": 1.6, "DD-PBE0": 1.8, "HISS": 2.11, "HSE06, relaxed": 1.62}, "barrier's_range_across_methods": {"eV": 0.73, "percent_of_their_mean": 43}, "zero-point_change_eV": -0.08, "rates": {"100 °C": {"prefactor_THz": 750.0, "log10_of_the_rate_per_second": {"DD-PBE0": -9.5}}, "250 °C": {"prefactor_THz": 560.0, "log10_of_the_rate_per_second": {"DD-PBE0": -2.6}}, "400 °C": {"prefactor_THz": 490.0, "log10_of_the_rate_per_second": {"DD-PBE0": 1.2}}}, "notes": ["At the saddle, in r²SCAN, HSE06, HISS and relaxed HSE06, the highest filled level lies over the conduction edge or within 0.3 eV of it, so in a larger cell the band may take its electrons."]}, {"hop": "the vacancy moves", "saddles_on_the_way": 1, "film's_change": {"furthest_move": "O by 2.60 Å", "move_over_0.5_Å": "1 O and 4 Zn", "bonds_broken": "4 Zn–O", "bonds_made": "1 Ga–O and 3 Zn–O"}, "saddle": {"its_unstable_mode_moves_most": "O", "moving_O's_metals": "Zn at 1.86 Å (2 O), Zn at 1.89 Å (4 O), Zn at 2.02 Å (4 O)", "atoms_within_3.5_Å_of_the_moving_O_xyz": "O 0.00 0.00 0.00; Zn 0.36 -1.17 1.40; Zn 0.48 -0.34 -1.79; Zn -0.23 1.95 -0.49; Ga -2.21 -0.42 1.46; O -0.23 1.38 -2.35; O 0.71 2.70 0.99; Zn -0.02 1.66 2.51; O 0.92 -0.08 2.93; O -0.73 -1.72 -2.45; O -2.05 1.26 2.35; O -0.49 -3.46 0.09", "imaginary_wavenumber_cm⁻¹": 191}, "end": {"trapped_electrons": {"of_the_highest_filled_level": "Zn with 3 O has 17% (and gains 0.52 e), Zn with 3 O has 14% (and gains 0.33 e), Zn with 3 O has 13% (and gains 0.32 e)", "closest_of_those_metals": "Zn–Zn at 2.43 Å, against 2.79 in the perfect film"}, "metals_about_the_emptied_site": "Zn4"}, "end_over_the_start_eV": {"r²SCAN": -0.55, "HSE06": -0.57, "DD-PBE0": -0.58, "HISS": -0.58, "HSE06, relaxed": -0.57}, "barrier_eV": {"r²SCAN": 2.16, "HSE06": 2.43, "DD-PBE0": 2.63, "HISS": 2.98}, "barrier's_range_across_methods": {"eV": 0.81, "percent_of_their_mean": 32}, "zero-point_change_eV": -0.09, "rates": {"100 °C": {"prefactor_THz": 3400.0, "log10_of_the_rate_per_second": {"DD-PBE0": -20.1, "HISS": -24.7}, "range_in_decades": 4.6}, "250 °C": {"prefactor_THz": 2500.0, "log10_of_the_rate_per_second": {"DD-PBE0": -10.0, "HISS": -13.3}, "range_in_decades": 3.3}, "400 °C": {"prefactor_THz": 2100.0, "log10_of_the_rate_per_second": {"DD-PBE0": -4.4, "HISS": -6.9}, "range_in_decades": 2.6}}, "notes": ["At the saddle, in relaxed HSE06, the electrons lie in the conduction band, so there is no value.", "At the saddle, in r²SCAN and HSE06, the highest filled level lies over the conduction edge or within 0.3 eV of it, so in a larger cell the band may take its electrons.", "At the saddle, the program warns of gap_may_close in relaxed HSE06.", "At the saddle, relaxing in HSE06 led to another structure, with a move of 1.1 Å, so that has no value.", "Its prefactor is unusually large, as the modes are much softer at the saddle. The harmonic rate may be too high."]}]}], "note_on_the_runs": "A run of rough relaxations has up to four, with the time of all and the steps of the longest.", "run_times": ["rough r²SCAN relaxations of a search, in our DFT code, 15 runs (155 atoms): 226 to 862 s each on 4 vCPUs (AMD EPYC, Intel Xeon).", "rough r²SCAN bands, with their saddles and descents, in our DFT code, 47 runs (155 atoms): 153 to 4,646 s each on 4 vCPUs (AMD EPYC, Intel Xeon).", "rough r²SCAN bands, with their saddles and descents, in our DFT code, 97 runs (155 atoms): 74 to 3,605 s each on 8 vCPUs (AMD EPYC, AMD EPYC 9755, Intel Xeon).", "rough r²SCAN bands, with their saddles and descents, in our DFT code, 7 runs (155 atoms): 16 to 30 s each on one H100.", "r²SCAN saddle search and single point, in our DFT code, 5 runs (155 atoms): 215 to 603 s each on 8 vCPUs (AMD EPYC, Intel Xeon).", "single points in HSE06, DD-PBE0, HISS, with the search for lower states, in our DFT code, 7 runs (155 atoms): 38 to 138 s each on one H100.", "HSE06 saddle search and single point, in our DFT code, 3 runs (155 atoms): 24 to 96 s each on one H100.", "r²SCAN relaxation and single point, in our DFT code, 3 runs (155 atoms): 139 to 572 s each on 8 vCPUs (AMD EPYC, Intel Xeon).", "single points in HSE06, DD-PBE0, HISS, with the search for lower states, in our DFT code, 3 runs (155 atoms): 649 to 1,240 s each on 16 vCPUs (AMD EPYC).", "HSE06 relaxation and single point, in our DFT code, 2 runs (155 atoms): 356 to 358 s each on 16 vCPUs (AMD EPYC).", "the whole cell's rough r²SCAN force constants, by finite differences, in our DFT code, 8 runs (155 atoms): 135 to 181 s each on one H100.", "HSE06 saddle search and single point, in our DFT code, 2 runs (155 atoms): 550 to 929 s each on 16 vCPUs (AMD EPYC).", "r²SCAN relaxation and single point, in our DFT code, 3 runs (155 atoms): 12 to 16 s each on one H100.", "HSE06 relaxation and single point, in our DFT code, 3 runs (155 atoms): 21 to 30 s each on one H100.", "r²SCAN saddle search and single point, in our DFT code (155 atoms): 15 s on one H100.", "single points in r²SCAN, HSE06, DD-PBE0, HISS, with the search for lower states, in our DFT code, 2 runs (155 atoms): 37 to 55 s each on one H100."]}